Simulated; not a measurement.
{"material": "amorphous Ta₄₅Si₃₇Mg₁₈ oxynitride with 26% N", "family": "silicate, aluminate and oxynitride glasses", "design": {"Al": 0, "Mg": 18, "Sr": 0, "La": 0, "Y": 0, "Sc": 0, "Ta": 45, "Ti": 0, "nitrogen": 26}, "nominal_atomic_percent": {"Ta": 16.02, "Si": 13.17, "Mg": 6.41, "O": 47.66, "N": 16.75}, "method": "One small cell of this glass, which a learned potential quenched from the melt. r²SCAN in the DFT code relaxed the atoms without spin, in a cell whose volume the potential had set, and HSE06 was run on the result. A gap lies between a cell's highest filled and lowest empty levels at Γ, so tail and defect states count. The formation energy is from the elements' crystals and O₂ and N₂ molecules, with no correction. The quench is many orders of magnitude faster than any real melt's, and the glass has no hydrogen or pores, so a deposited film may be denser or lighter. This composition may crystallise, unmix or lose nitrogen when it is really melted.", "check_against_measurements": "None of these values has been checked against measurements.", "atoms_in_the_cell": {"Mg": 5, "N": 13, "O": 38, "Si": 10, "Ta": 13}, "shows_crystalline_order": false, "formation_energy_ev_per_atom": -2.393, "r2scan_gap_ev": 2.719, "hse06_gap_ev": 3.684, "relaxation": {"converged": true, "steps": 15, "energy_change_ev": -0.475, "largest_force_left_ev_per_angstrom": 0.04}, "structure_from_the_learned_potential": {"cubic_cell_side_angstrom": 10.303, "positions_angstrom": {"Mg": [[2.747, 7.594, 0.688], [9.91, 4.173, 6.818], [6.015, 6.134, 1.38], [0.671, 0.131, 0.934], [9.505, 2.504, 9.59]], "N": [[3.48, 8.562, 7.126], [7.74, 4.51, 3.103], [0.974, 8.868, 5.789], [3.379, 3.718, 9.129], [8.632, 8.385, 6.353], [7.095, 6.95, 4.466], [9.259, 0.698, 5.495], [4.068, 1.378, 9.791], [9.086, 7.176, 9.386], [9.766, 7.667, 3.642], [7.363, 1.674, 3.538], [0.718, 6.215, 7.375], [1.937, 6.952, 2.473]], "O": [[7.861, 5.075, 0.55], [4.215, 0.883, 2.457], [5.636, 4.337, 5.299], [5.79, 8.455, 6.263], [8.348, 3.257, 5.618], [9.889, 0.571, 2.569], [2.573, 9.649, 0.956], [3.239, 4.915, 6.371], [9.014, 1.014, 8.403], [8.94, 2.768, 1.239], [3.501, 2.94, 4.636], [1.618, 0.531, 4.032], [6.402, 9.849, 1.065], [3.835, 7.953, 4.376], [6.929, 1.066, 6.304], [4.09, 6.262, 8.473], [9.005, 9.827, 0.486], [5.032, 4.436, 1.112], [1.011, 8.677, 8.536], [8.768, 5.693, 6.056], [10.082, 5.215, 2.088], [1.017, 1.721, 10.067], [2.112, 0.568, 7.564], [9.016, 4.193, 8.578], [4.437, 7.235, 1.883], [7.03, 9.185, 8.582], [3.822, 5.432, 3.814], [4.264, 0.068, 5.236], [6.282, 4.192, 8.89], [6.74, 6.574, 7.389], [1.677, 6.405, 9.664], [7.604, 7.47, 1.77], [6.5, 2.035, 0.71], [4.441, 8.689, 9.793], [1.302, 3.431, 7.768], [0.725, 5.726, 4.61], [6.396, 6.968, 9.827], [8.046, 9.456, 3.463]], "Si": [[8.708, 4.337, 1.765], [4.026, 4.449, 5.052], [7.203, 7.516, 6.069], [0.524, 6.328, 3.072], [3.472, 6.885, 3.159], [4.265, 8.799, 5.655], [8.05, 7.838, 3.312], [7.916, 1.738, 5.117], [1.887, 9.255, 7.229], [0.437, 7.133, 8.824]], "Ta": [[10.262, 7.151, 5.781], [10.097, 9.863, 4.221], [3.335, 1.167, 4.058], [7.802, 1.012, 1.901], [7.736, 5.51, 8.981], [2.498, 5.132, 8.123], [7.798, 8.485, 10.284], [7.396, 4.891, 4.822], [2.343, 2.034, 8.813], [8.211, 10.258, 7.172], [5.198, 3.219, 10.115], [5.1, 7.775, 8.281], [4.4, 10.262, 0.703]]}}, "structure_relaxed_by_dft": {"cubic_cell_side_angstrom": 10.303, "positions_angstrom": {"Mg": [[2.755, 7.504, 0.805], [10.001, 4.36, 6.676], [6.076, 6.059, 1.466], [0.659, 0.157, 0.906], [9.396, 2.486, 9.55]], "N": [[3.591, 8.659, 7.129], [7.512, 4.584, 2.921], [1.037, 8.865, 5.826], [3.409, 3.747, 9.101], [8.663, 8.411, 6.422], [7.096, 6.944, 4.447], [9.216, 0.705, 5.444], [3.988, 1.403, 9.805], [9.204, 7.229, 9.391], [9.764, 7.677, 3.719], [7.298, 1.73, 3.508], [0.748, 6.247, 7.366], [1.916, 6.881, 2.6]], "O": [[7.949, 5.081, 0.455], [3.948, 1.134, 2.378], [5.623, 4.345, 5.316], [5.899, 8.41, 6.289], [8.418, 3.352, 5.462], [9.922, 0.566, 2.557], [2.505, 9.57, 0.991], [3.28, 5.0, 6.369], [9.021, 0.954, 8.314], [8.975, 2.799, 1.231], [3.48, 2.83, 4.897], [1.641, 0.5, 4.066], [6.163, 10.042, 1.369], [3.911, 7.643, 4.514], [6.925, 1.193, 6.286], [4.127, 6.346, 8.508], [8.857, 9.889, 0.509], [5.056, 4.358, 1.073], [1.134, 8.708, 8.559], [8.542, 5.852, 6.125], [10.014, 5.224, 2.17], [0.957, 1.741, 9.998], [2.16, 0.62, 7.499], [9.03, 4.189, 8.463], [4.424, 7.066, 1.953], [7.043, 9.209, 8.612], [3.727, 5.18, 3.744], [4.382, 10.177, 4.971], [6.305, 4.157, 8.798], [6.705, 6.597, 7.499], [1.724, 6.408, 9.69], [7.674, 7.487, 1.779], [6.611, 2.068, 0.529], [4.485, 8.78, 9.8], [1.331, 3.485, 7.718], [0.558, 5.633, 4.722], [6.438, 6.988, 9.879], [8.059, 9.487, 3.448]], "Si": [[8.692, 4.337, 1.741], [4.014, 4.367, 5.082], [7.363, 7.33, 6.128], [0.485, 6.287, 3.189], [3.464, 6.708, 3.218], [4.382, 8.681, 5.627], [8.059, 7.865, 3.331], [7.932, 1.806, 5.075], [1.974, 9.292, 7.23], [0.541, 7.168, 8.81]], "Ta": [[10.279, 7.259, 5.836], [10.07, 9.904, 4.181], [3.337, 1.137, 4.092], [7.689, 0.965, 1.901], [7.709, 5.421, 8.909], [2.588, 5.169, 8.133], [7.924, 8.348, 10.255], [7.323, 4.904, 4.689], [2.292, 2.08, 8.763], [8.077, 10.252, 7.171], [5.227, 3.176, 10.071], [5.161, 7.866, 8.301], [4.278, 0.003, 0.732]]}}, "run_times": ["a learned potential's quench at 7 K/ps in LAMMPS, 4 melts to a run, 4 runs (397 to 400 atoms): 2,689 to 3,466 s each on 4 vCPUs (AMD EPYC).", "a learned potential's quench of 6 small cells in LAMMPS (79 atoms): 163 s on 4 vCPUs (AMD EPYC).", "r²SCAN relaxation, 6 runs (79 to 81 atoms): 41 to 218 s each on 16 vCPUs (Intel Xeon).", "r²SCAN single point, 6 runs (79 to 81 atoms): 8 to 19 s each on 16 vCPUs (Intel Xeon).", "HSE06 single point, 6 runs (79 to 81 atoms): 18 to 44 s each on 16 vCPUs (Intel Xeon)."]}